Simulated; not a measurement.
{"series": "Adsorption of the compounds MCl4 on GaN(0001), with OH on three in four of the top Ga atoms and H₂O on the rest", "what_changes": "the central atom M", "about": "These values are gathered from the members' own records, and the series may have further members that aren't given here. A pair of members is compared in the methods that have both. The methods disagree on it if two put it in opposite orders, each by more than any stated margin, and it's otherwise too close to tell if one is within that margin. Signs are counted likewise. A percentage is null where the mean size is within the margin. Agreement between methods doesn't show that they're right.", "quantities": [{"quantity": "adsorption energy, in eV", "methods_and_checks": ["Plane-wave PAW DFT, with one adsorbate in a periodic slab's cell. A learned potential proposed the poses, r²SCAN+rVV10 relaxed the best, and the other functionals took its lowest structure, which they relaxed again on metals and left as it was elsewhere, so another form may be lower in them. Each value is for the lowest structure found in which the adsorbate stays whole, counted from the clean slab and the free adsorbate, and is negative for binding. A member that reacted in every start, or in effect in its lowest structure, is missing. Reactions weren't searched for and no barrier was calculated, so a member with no remark on a lower product may be only metastable too. Members can also differ in their cell, as each one's coverage shows, and unlike surfaces in their slab's thickness and in how fully they're ended."], "members": [{"member": "SiCl4", "note": "1.0 per nm²; Si bonded to the surface's O at 1.60 Å, hydrogen-bonded, with 1 Si–Cl bond much stretched, with 3 O–H bonds of the slab opened; counted from a metastable form of the clean slab; the search also met a lower product of a reaction, at -1.69 eV in r²SCAN+rVV10; its class is unchecked against measurements; its own record has a doubt", "r²SCAN+rVV10": -0.76, "rev-vdW-DF2": -0.61, "RPBE-D3": -0.23, "HSE06-D3": -0.93, "ωB97M-V": -0.56}, {"member": "TiCl4", "note": "1.0 per nm²; Ti bonded to the surface's O at 1.77 Å, hydrogen-bonded, with 1 Ti–Cl bond much stretched, with 1 Ga–O and 2 O–H bonds of the slab opened; counted from a metastable form of the clean slab; its class is unchecked against measurements; its own record has a doubt", "r²SCAN+rVV10": -1.51, "rev-vdW-DF2": -1.0, "RPBE-D3": -0.84, "HSE06-D3": -1.6, "ωB97M-V": -1.51}, {"member": "ZrCl4", "note": "1.0 per nm²; Zr bonded to the surface's O at 2.22 Å, hydrogen-bonded, with 1 O–H bond of the slab opened; counted from a metastable form of the clean slab; the search also met a lower product of a reaction, at -2.79 eV in r²SCAN+rVV10; its class is unchecked against measurements", "r²SCAN+rVV10": -2.26, "rev-vdW-DF2": -1.83, "RPBE-D3": -1.52, "HSE06-D3": -2.42, "ωB97M-V": -2.4}, {"member": "HfCl4", "note": "1.0 per nm²; Hf bonded to the surface's O at 2.19 Å, hydrogen-bonded, with 1 O–H bond of the slab opened; counted from a metastable form of the clean slab; its class is unchecked against measurements", "r²SCAN+rVV10": -2.25, "rev-vdW-DF2": -1.8, "RPBE-D3": -1.44, "HSE06-D3": -2.41, "ωB97M-V": -2.4}], "agreement": {"margin": 0.05, "all methods": {"on_each_member's_sign": {"agree": 4, "disagree": 0}, "on_each_pair's_order": {"agree": 5, "disagree": 0, "too_close_to_tell": 1}}, "rev-vdW-DF2 against r²SCAN+rVV10": {"on_each_member's_sign": {"agree": 4, "disagree": 0}, "on_each_pair's_order": {"agree": 5, "disagree": 0, "too_close_to_tell": 1}, "mean_difference": 0.385, "mean_absolute_difference_as_percent_of_the_mean_size": 22.7, "mean_absolute_difference_in_changes_between_members_as_percent_of_their_mean_size": 21.0}, "RPBE-D3 against r²SCAN+rVV10": {"on_each_member's_sign": {"agree": 4, "disagree": 0}, "on_each_pair's_order": {"agree": 5, "disagree": 0, "too_close_to_tell": 1}, "mean_difference": 0.688, "mean_absolute_difference_as_percent_of_the_mean_size": 40.6, "mean_absolute_difference_in_changes_between_members_as_percent_of_their_mean_size": 17.4}, "HSE06-D3 against r²SCAN+rVV10": {"on_each_member's_sign": {"agree": 4, "disagree": 0}, "on_each_pair's_order": {"agree": 5, "disagree": 0, "too_close_to_tell": 1}, "mean_difference": -0.145, "mean_absolute_difference_as_percent_of_the_mean_size": 8.6, "mean_absolute_difference_in_changes_between_members_as_percent_of_their_mean_size": 4.6}, "ωB97M-V against r²SCAN+rVV10": {"on_each_member's_sign": {"agree": 4, "disagree": 0}, "on_each_pair's_order": {"agree": 5, "disagree": 0, "too_close_to_tell": 1}, "mean_difference": -0.0225, "mean_absolute_difference_as_percent_of_the_mean_size": 7.2, "mean_absolute_difference_in_changes_between_members_as_percent_of_their_mean_size": 22.7}}}]}